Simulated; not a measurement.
{"series": "Adsorption of H2O2 on wurtzite ZnO(10-10)", "what_changes": "how the surface is ended", "about": "These values are gathered from the members' own records, and the series may have further members that aren't given here. A pair of members is compared in the methods that have both. The methods disagree on it if two put it in opposite orders, each by more than any stated margin, and it's otherwise too close to tell if one is within that margin. Signs are counted likewise. A percentage is null where the mean size is within the margin. Agreement between methods doesn't show that they're right.", "quantities": [{"quantity": "adsorption energy, in eV", "methods_and_checks": ["Plane-wave PAW DFT, with one adsorbate in a periodic slab's cell. A learned potential proposed the poses, r²SCAN+rVV10 relaxed the best, and the other functionals took its lowest structure, which they relaxed again on metals and left as it was elsewhere, so another form may be lower in them. Each value is for the lowest structure found in which the adsorbate stays whole, counted from the clean slab and the free adsorbate, and is negative for binding. A member that reacted in every start, or in effect in its lowest structure, is missing. Reactions weren't searched for and no barrier was calculated, so a member with no remark on a lower product may be only metastable too. Members can also differ in their cell, as each one's coverage shows, and unlike surfaces in their slab's thickness and in how fully they're ended."], "members": [{"member": "bare wurtzite ZnO(10-10)", "note": "0.7 per nm²; O bonded to the surface's Zn at 2.19 Å, hydrogen-bonded", "r²SCAN+rVV10": -1.59, "rev-vdW-DF2": -1.44, "RPBE-D3": -1.49, "HSE06-D3": -1.41, "ωB97M-V": -1.49}, {"member": "fluorinated wurtzite ZnO(10-10), with 11.9 F per nm²", "note": "0.7 per nm²; O bonded to the surface's Zn at 2.15 Å, hydrogen-bonded; counted from a metastable form of the clean slab; its class is unchecked against measurements", "r²SCAN+rVV10": -1.18, "rev-vdW-DF2": -0.89, "RPBE-D3": -0.79, "HSE06-D3": -0.87, "ωB97M-V": -1.02}, {"member": "hydroxylated wurtzite ZnO(10-10), with 3.0 terminal OH, 3.0 bridging OH and 3.0 H₂O per nm²", "note": "0.7 per nm²; hydrogen-bonded; its class is unchecked against measurements", "r²SCAN+rVV10": -0.91, "rev-vdW-DF2": -0.81, "RPBE-D3": -0.68, "HSE06-D3": -0.85, "ωB97M-V": -0.76}], "agreement": {"margin": 0.05, "all methods": {"on_each_member's_sign": {"agree": 3, "disagree": 0}, "on_each_pair's_order": {"agree": 2, "disagree": 0, "too_close_to_tell": 1}}, "rev-vdW-DF2 against r²SCAN+rVV10": {"on_each_member's_sign": {"agree": 3, "disagree": 0}, "on_each_pair's_order": {"agree": 3, "disagree": 0}, "mean_difference": 0.18, "mean_absolute_difference_as_percent_of_the_mean_size": 14.7, "mean_absolute_difference_in_changes_between_members_as_percent_of_their_mean_size": 27.9}, "RPBE-D3 against r²SCAN+rVV10": {"on_each_member's_sign": {"agree": 3, "disagree": 0}, "on_each_pair's_order": {"agree": 3, "disagree": 0}, "mean_difference": 0.24, "mean_absolute_difference_as_percent_of_the_mean_size": 19.6, "mean_absolute_difference_in_changes_between_members_as_percent_of_their_mean_size": 42.6}, "HSE06-D3 against r²SCAN+rVV10": {"on_each_member's_sign": {"agree": 3, "disagree": 0}, "on_each_pair's_order": {"agree": 2, "disagree": 0, "too_close_to_tell": 1}, "mean_difference": 0.183, "mean_absolute_difference_as_percent_of_the_mean_size": 14.9, "mean_absolute_difference_in_changes_between_members_as_percent_of_their_mean_size": 36.8}, "ωB97M-V against r²SCAN+rVV10": {"on_each_member's_sign": {"agree": 3, "disagree": 0}, "on_each_pair's_order": {"agree": 3, "disagree": 0}, "mean_difference": 0.137, "mean_absolute_difference_as_percent_of_the_mean_size": 11.1, "mean_absolute_difference_in_changes_between_members_as_percent_of_their_mean_size": 8.8}}}]}